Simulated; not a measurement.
{"film": "amorphous InGaZnO₄ of low density (5.24 g/cm³)", "defect": "one H in an oxygen vacancy", "series": "Single H atoms in oxygen vacancies in amorphous InGaZnO₄ of low density (5.24 g/cm³), from site to site", "method": "Plane-wave PAW DFT in our DFT code, at the one k-point (¼, ¼, ¼) and at the film's own fixed lattice. r²SCAN found the structures, with the middle of a smooth cutoff at 330 eV in the searches and then at 540 eV. HSE06, DD-PBE0 and HISS are single points at those structures, at 510 eV. DD-PBE0 has 1/ε∞ = 0.307 of exact exchange, by the film's calculated ε∞, and HISS is a double range-separated hybrid. An even number of electrons was relaxed without spin, and then tested for a lower magnetic state in r²SCAN, but in the hybrids only at saddles with a narrow gap. \"HSE06, relaxed\" is no single point, but has each structure converged again in HSE06. At each charge DFT relaxed starting structures about the site, and for a full shell that stayed there a learned potential proposed more. The lowest form at the site was taken, which needn't be the lowest in the cell. Where hops were searched, it then settled, step by step, into any lower minimum that it reaches with its electrons kept, either over less than 0.2 eV or, if that minimum is no hop away, by a way no higher than its lowest hop. Values are for the settled form unless they say otherwise. Only forms with the H on metal were searched, and a hydroxyl beside trapped electrons may lie lower. Further electrons count as the defect's if a metal within 4.2 Å of the H has a good share of them, so their trap may be a new bond beside it. Some starts at −1 moved metals or an O by 1 to 3 Å to make room for one, and how fast such a form arises is unknown. The learned potential followed up only the first round of those starts, and only where that gave a new or lower form. A hop moves an O or H by over 1.5 Å to another site, or changes what an H is bonded to. It keeps any trapped electrons at every minimum and saddle on its way, and in r²SCAN has a barrier back of at least 0.15 eV. Its barrier is r²SCAN's highest saddle over the start, with no zero-point energy or correction for images. Where it has several, those within 0.1 eV of that one were tested too, and some lower ones, as where its prefactor is large. Its rate adds the waiting time over any of them that lengthens the wait by a quarter or more in some method. An untested one may still be the slowest. A rate is along that one way, and counts no time in any minimum but the start. A hop's end may fall further. A single hop may be undone, so these aren't the activation energies of diffusion. Climbing-image nudged elastic bands (NEBs) ran towards the likeliest neighbouring minima. A saddle was sought at each hump, and any that converged was relaxed down both sides, until saddles, or NEBs with no hump, joined the two ends, or a few rounds had run. The lowest hops found are given, with each sort of end in turn. Rates are from harmonic transition-state theory with quantum modes and no thermal expansion, times Skodje and Truhlar's tunnelling factor for a parabolic barrier. A prefactor is one saddle's rate divided by exp(−barrier/kT), so it includes the zero-point energy, which the barrier leaves out. Every method's rate has r²SCAN's prefactor, in which any other mode within 15 cm⁻¹ of zero counts as 15. The modes are the whole cell's, at the lower cutoff. Structures and charges are r²SCAN's. In, Ga and Zn count as bonded to O within 2.65, 2.35 and 2.5 Å, and to H within 2.45, 2.2 and 2.25. A bond to O is broken or made if it passes that by 0.15 Å on both sides. Coordinates are in Å from the O, the vacant site, the H or the middle of two H.", "film's_making": "The film is modelled by 8 cubic, periodic and stoichiometric cells of 168 atoms, with no surface and no hydrogen of their own. A learned potential cooled each from a melt, at 10 K/ps from 1,900 to 700 K, in a swollen box that it then released, which left it less dense, with wider voids. r²SCAN relaxed the cells to zero pressure, though a cube keeps a shear stress of about 1 GPa, and aged them: it put a vacancy (neutral, and +2) or a proton at each O, or a hydride beside each metal atom, relaxed, undid that and relaxed again, and kept any form that was over 0.04 eV lower with no O–O or metal–metal bond. A wider search can still find lower ones. A sputtered or ALD film isn't made so, and its structure may differ.", "known_errors": "At 34 sites r²SCAN's search was repeated with twice the effort and another seed. Of their 50 lowest barriers, 37 stayed within 0.05 eV. The rest moved by a median of 24%, and three several-fold, mostly as the defect began in another form. At the full cutoff and with opposite finite differences, 12 hops' r²SCAN prefactors moved by 0.08 of a decade (root mean square; 20%), but the harmonic approximation itself wasn't tested. Converged again in cells eight times as large, in r²SCAN at the lower cutoff, 61 barriers moved by 0.10 eV (root mean square; 12% of their mean), and most where the defect rearranges the film widely. Nine more had saddles whose filled level lay over r²SCAN's conduction edge or within 0.3 eV of it, and at least four of those ionised. Even with their electrons kept at the defect, the nine fell by 25% on average (17% in HSE06 at those structures), and two by over 75%. At the same structures, 31 r²SCAN barriers differed in VASP by 0.05 eV (root mean square; 6%). Against the RPA at the same structures, 36 barriers of defects with H were on average 12% lower in r²SCAN, and 7 to 8% in HSE06 and DD-PBE0, while HISS's scattered by 12%. For 24 of bare vacancies, the root mean square difference was 5% in HSE06 and DD-PBE0, 10% in r²SCAN and 14% in HISS.", "lab_check": "We found no measured barrier or rate that is known to be this defect's, so these values are unchecked. Models of films' anneals and transistors' drift that were built on like calculations have missed their tests against measurements.", "cell": {"atoms": "In24 Ga24 Zn24 O96", "side_Å": 13.19, "film's_density_g/cm³": 5.24}, "site": "cell 5, site 109 (Ga2Zn), an O that was chosen at random, apart from its cell's others", "charges": [{"charge": "+1", "start": {"vacant_O_site_in_the_perfect_film": {"its_metals_(and_how_many_O_each_has)": "Ga at 1.81 Å (4 O), Ga at 1.85 Å (4 O), Zn at 2.01 Å (4 O)", "Bader_charge_e": -1.3, "electron's_potential_energy_over_the_mean_at_O_eV": -0.09}, "hydrogen_is": "H on metal", "hydrogen": [{"nearest_O_Å": 2.671, "its_metals": "Ga at 1.64 Å (3 O), Ga at 1.80 Å (3 O)", "Bader_charge_e": -0.45}]}, "search": "36 relaxations at neighbouring places, 33 NEBs and 40 saddles", "hops": [{"hop": "from H on metal to a hydroxyl", "saddles_on_the_way": 4, "H_moves_Å": [3.31], "film's_change": {"furthest_move": "Zn by 1.56 Å", "move_over_0.5_Å": "3 Zn, 3 O and 1 Ga", "bonds_broken": "4 Zn–O", "bonds_made": "1 Ga–O and 2 Zn–O"}, "saddle": {"its_unstable_mode_moves_most": "H", "hydrogen": [{"nearest_O_Å": 1.455, "its_metals": "Ga at 1.97 Å (3 O), Zn at 2.01 Å (3 O)", "Bader_charge_e": 0.04}], "atoms_within_3.5_Å_of_the_moving_H_xyz": "H 0.00 0.00 0.00; O -1.37 -0.44 0.23; Ga 1.35 1.42 -0.19; Zn 1.13 -0.87 -1.42; Ga -1.90 1.28 0.67; O -1.28 2.29 -0.76; Zn -1.36 1.11 -2.25; O -0.99 1.66 2.19; O 0.10 -0.10 -2.95; O 0.80 -2.68 -1.12; O 1.05 3.05 0.74; O 1.77 2.08 -1.87; In -2.91 -1.67 -0.49; Ga 3.28 -0.61 0.75; O 3.17 1.26 0.40; O 3.13 -0.95 -1.09; O 2.39 -2.07 1.47", "imaginary_wavenumber_cm⁻¹": 1333}, "end": {"hydrogen_is": "a hydroxyl", "hydrogen": [{"nearest_O_Å": 0.965, "next_O_Å": 2.66, "between_those_O_Å": 2.81, "nearest_O's_metals": "Ga at 1.93 Å (4 O), In at 2.12 Å (5 O)", "Bader_charge_e": 0.61}], "trapped_electrons": {"of_the_highest_filled_level": "Ga with 3 O has 25% (and gains 0.76 e), Zn with 3 O has 17% (and gains 0.34 e)", "closest_of_those_metals": "Ga–Zn at 2.43 Å, against 3.38 in the perfect film"}}, "end_over_the_start_eV": {"r²SCAN": -0.29, "HSE06": -0.27, "DD-PBE0": -0.18, "HISS": -0.05, "HSE06, relaxed": -0.28}, "barrier_eV": {"r²SCAN": 1.2, "HSE06": 1.32, "DD-PBE0": 1.45, "HISS": 1.67, "HSE06, relaxed": 1.32}, "barrier's_range_across_methods": {"eV": 0.47, "percent_of_their_mean": 34}, "zero-point_change_eV": -0.15, "rates": {"100 °C": {"prefactor_THz": 12000.0, "log10_of_the_rate_per_second": {"r²SCAN": -0.1, "HSE06": -1.8, "DD-PBE0": -3.5, "HISS": -6.4, "HSE06, relaxed": -1.7}, "range_in_decades": 6.3, "H's_rate_over_D's": 5.4}, "250 °C": {"prefactor_THz": 2200.0, "log10_of_the_rate_per_second": {"r²SCAN": 3.8, "HSE06": 2.6, "DD-PBE0": 1.4, "HISS": -0.7, "HSE06, relaxed": 2.7}, "range_in_decades": 4.5, "H's_rate_over_D's": 2.5}, "400 °C": {"prefactor_THz": 1200.0, "log10_of_the_rate_per_second": {"r²SCAN": 6.1, "HSE06": 5.2, "DD-PBE0": 4.2, "HISS": 2.6, "HSE06, relaxed": 5.2}, "range_in_decades": 3.5, "H's_rate_over_D's": 2.0}}, "notes": ["Its prefactor is unusually large, as the modes are much softer at the saddle. The harmonic rate may be too high, or another of its saddles may limit it."]}, {"hop": "from H on metal to a hydroxyl", "saddles_on_the_way": 1, "H_moves_Å": [2.76], "film's_change": {"furthest_move": "O by 0.32 Å"}, "saddle": {"its_unstable_mode_moves_most": "H", "hydrogen": [{"nearest_O_Å": 1.55, "its_metals": "Ga at 1.88 Å (3 O)", "Bader_charge_e": 0.03}], "atoms_within_3.5_Å_of_the_moving_H_xyz": "H 0.00 0.00 0.00; O -1.25 0.48 0.77; Ga 1.13 1.00 -1.12; Zn -0.01 2.00 1.29; Ga 2.04 -1.40 -0.49; Ga -2.51 0.34 -0.62; O 0.28 2.56 -0.51; O -2.37 -1.46 -1.02; O -1.95 1.34 -2.06; Zn -0.96 -2.19 -2.06; O 1.66 1.63 2.19; O 1.43 -2.93 0.28; O 1.10 1.24 -2.95; O 2.82 1.72 -0.81", "imaginary_wavenumber_cm⁻¹": 1273}, "end": {"hydrogen_is": "a hydroxyl", "hydrogen": [{"nearest_O_Å": 0.975, "next_O_Å": 2.23, "between_those_O_Å": 2.78, "nearest_O's_metals": "Ga at 1.95 Å (4 O), Zn at 2.14 Å (4 O), In at 2.26 Å (6 O)", "Bader_charge_e": 0.62}], "trapped_electrons": {"of_the_highest_filled_level": "Ga with 3 O has 19% (and gains 0.65 e), Ga with 3 O has 16% (and gains 0.54 e)", "closest_of_those_metals": "Ga–Ga at 2.42 Å, against 2.95 in the perfect film"}}, "end_over_the_start_eV": {"r²SCAN": -0.62, "HSE06": -0.67, "DD-PBE0": -0.62, "HISS": -0.54, "HSE06, relaxed": -0.67}, "barrier_eV": {"r²SCAN": 1.34, "HSE06": 1.48, "DD-PBE0": 1.61, "HISS": 1.84, "HSE06, relaxed": 1.48}, "barrier's_range_across_methods": {"eV": 0.5, "percent_of_their_mean": 32}, "zero-point_change_eV": -0.14, "rates": {"100 °C": {"prefactor_THz": 1700.0, "log10_of_the_rate_per_second": {"r²SCAN": -2.8, "HSE06": -4.8, "DD-PBE0": -6.5, "HISS": -9.6, "HSE06, relaxed": -4.7}, "range_in_decades": 6.8, "H's_rate_over_D's": 4.6}, "250 °C": {"prefactor_THz": 380.0, "log10_of_the_rate_per_second": {"r²SCAN": 1.7, "HSE06": 0.3, "DD-PBE0": -1.0, "HISS": -3.1, "HSE06, relaxed": 0.3}, "range_in_decades": 4.8, "H's_rate_over_D's": 2.4}, "400 °C": {"prefactor_THz": 210.0, "log10_of_the_rate_per_second": {"r²SCAN": 4.3, "HSE06": 3.2, "DD-PBE0": 2.2, "HISS": 0.6, "HSE06, relaxed": 3.2}, "range_in_decades": 3.8, "H's_rate_over_D's": 1.9}}}, {"hop": "from H on metal to a hydroxyl", "saddles_on_the_way": 2, "H_moves_Å": [2.87], "film's_change": {"furthest_move": "Zn by 1.32 Å", "move_over_0.5_Å": "2 Zn", "bonds_broken": "2 Zn–O", "bonds_made": "1 Zn–O"}, "saddle": {"its_unstable_mode_moves_most": "H", "hydrogen": [{"nearest_O_Å": 1.426, "next_O_Å": 2.59, "between_those_O_Å": 3.49, "nearest_O's_metals": "Ga at 1.85 Å (3 O), Ga at 1.89 Å (4 O)", "its_metals": "Ga at 1.79 Å (3 O), Ga at 1.91 Å (3 O), Zn at 2.19 Å (3 O)", "Bader_charge_e": -0.09}], "atoms_within_3.5_Å_of_the_moving_H_xyz": "H 0.00 0.00 0.00; O 1.20 -0.70 -0.32; Ga -0.30 1.69 0.51; Ga 0.87 -0.80 1.50; Zn -2.00 -0.83 -0.30; O -0.43 2.24 -1.23; O -1.32 -2.57 -0.48; O 1.34 2.45 0.98; O -2.14 -0.06 -2.18; Ga 1.64 -2.20 -1.38; Zn -0.70 1.09 -2.79; O 0.01 -2.20 2.21; O 1.98 -0.02 2.70; O 0.88 0.09 -3.28; Zn 2.55 2.28 -0.38", "imaginary_wavenumber_cm⁻¹": 1300}, "end": {"hydrogen_is": "a hydroxyl", "hydrogen": [{"nearest_O_Å": 0.97, "next_O_Å": 2.17, "between_those_O_Å": 2.96, "nearest_O's_metals": "Ga at 1.92 Å (4 O), Ga at 2.02 Å (3 O)", "Bader_charge_e": 0.59}], "trapped_electrons": {"in_a_bond_whose_level_is_mixed_with_r²SCAN's_highest_valence_state,_or_lies_under_it": "Ga with 3 O (and gains 0.58 e), Ga with 3 O (and gains 0.60 e)", "closest_of_those_metals": "Ga–Ga at 2.43 Å, against 2.95 in the perfect film"}}, "end_over_the_start_eV": {"r²SCAN": -0.66, "HSE06": -0.72, "DD-PBE0": -0.68, "HISS": -0.65, "HSE06, relaxed": -0.72}, "barrier_eV": {"r²SCAN": 1.43, "HSE06": 1.46, "DD-PBE0": 1.55, "HISS": 1.71, "HSE06, relaxed": 1.46}, "barrier's_range_across_methods": {"eV": 0.28, "percent_of_their_mean": 19}, "zero-point_change_eV": -0.1, "rates": {"100 °C": {"prefactor_THz": 2300.0, "log10_of_the_rate_per_second": {"r²SCAN": -4.0, "HSE06": -4.4, "DD-PBE0": -5.6, "HISS": -7.8, "HSE06, relaxed": -4.4}, "range_in_decades": 3.8, "H's_rate_over_D's": 4.5}, "250 °C": {"prefactor_THz": 630.0, "log10_of_the_rate_per_second": {"r²SCAN": 1.0, "HSE06": 0.7, "DD-PBE0": -0.1, "HISS": -1.7, "HSE06, relaxed": 0.7}, "range_in_decades": 2.7, "H's_rate_over_D's": 2.3}, "400 °C": {"prefactor_THz": 390.0, "log10_of_the_rate_per_second": {"r²SCAN": 3.9, "HSE06": 3.6, "DD-PBE0": 3.0, "HISS": 1.8, "HSE06, relaxed": 3.6}, "range_in_decades": 2.1, "H's_rate_over_D's": 1.9}}}]}], "note_on_the_runs": "A run of rough relaxations has up to four, with the time of all and the steps of the longest.", "run_times": ["rough r²SCAN relaxations of a search, in our DFT code, 9 runs (168 atoms): 280 to 575 s each on 8 vCPUs (AMD EPYC).", "rough r²SCAN bands, with their saddles and descents, in our DFT code, 33 runs (168 atoms): 122 to 1,909 s each on 8 vCPUs (AMD EPYC).", "r²SCAN saddle search and single point, in our DFT code, 3 runs (168 atoms): 336 to 428 s each on 8 vCPUs (AMD EPYC).", "single points in HSE06, DD-PBE0, HISS, with the search for lower states, in our DFT code, 6 runs (168 atoms): 44 to 53 s each on one H200.", "HSE06 saddle search and single point, in our DFT code, 3 runs (168 atoms): 30 to 40 s each on one H200.", "r²SCAN relaxation and single point, in our DFT code, 3 runs (168 atoms): 239 to 305 s each on 8 vCPUs (AMD EPYC).", "HSE06 relaxation and single point, in our DFT code, 3 runs (168 atoms): 21 to 27 s each on one H200.", "the whole cell's rough r²SCAN force constants, by finite differences, in our DFT code, 4 runs (168 atoms): 176 to 204 s each on one H200."]}